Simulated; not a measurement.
{"series": "Competing phases: rock-salt MgO with 1 M for Mg in 16 formula units, stress-free", "what_changes": "M", "about": "These values are gathered from the members' own records, and the series may have further members that aren't given here. A pair of members is compared in the methods that have both. The methods disagree on it if two put it in opposite orders, each by more than any stated margin, and it's otherwise too close to tell if one is within that margin. Signs are counted likewise. A percentage is null where the mean size is within the margin. Agreement between methods doesn't show that they're right.", "quantities": [{"quantity": "its energy over the compounds into which it could split, in meV per formula unit", "methods_and_checks": ["DFT in VASP at 0 K, in small ordered cells, from structures that the learned potential PET-MAD proposed. Each functional has its own relaxations, but for HSE06, which is on the r²SCAN+rVV10 structures. For such cells it has no check against measurements. A doped cell is one arrangement in one shape of cell, either of which can decide the sign of a change."], "members": [{"member": "Ba", "r²SCAN+rVV10": 314.7, "PBEsol": 265.6, "LDA": 285.3, "HSE06": 298.8}, {"member": "Be", "r²SCAN+rVV10": 106.1, "PBEsol": 100.9, "LDA": 104.1, "HSE06": 106.4}, {"member": "Ca", "r²SCAN+rVV10": 64.2, "PBEsol": 52.1, "LDA": 54.6, "HSE06": 62.3}, {"member": "Sr", "r²SCAN+rVV10": 164.7, "PBEsol": 138.9, "LDA": 148.1, "HSE06": 157.7}, {"member": "Zn", "r²SCAN+rVV10": 8.3, "PBEsol": 11.1, "LDA": 10.5, "HSE06": 14.8}], "agreement": {"margin": 1.5, "all methods": {"on_each_member's_sign": {"agree": 5, "disagree": 0}, "on_each_pair's_order": {"agree": 10, "disagree": 0}}, "PBEsol against r²SCAN+rVV10": {"on_each_member's_sign": {"agree": 5, "disagree": 0}, "on_each_pair's_order": {"agree": 10, "disagree": 0}, "mean_difference": -17.9, "mean_absolute_difference_as_percent_of_the_mean_size": 14.4, "mean_absolute_difference_in_changes_between_members_as_percent_of_their_mean_size": 17.4}, "LDA against r²SCAN+rVV10": {"on_each_member's_sign": {"agree": 5, "disagree": 0}, "on_each_pair's_order": {"agree": 10, "disagree": 0}, "mean_difference": -11.1, "mean_absolute_difference_as_percent_of_the_mean_size": 9.1, "mean_absolute_difference_in_changes_between_members_as_percent_of_their_mean_size": 10.9}, "HSE06 against r²SCAN+rVV10": {"on_each_member's_sign": {"agree": 5, "disagree": 0}, "on_each_pair's_order": {"agree": 10, "disagree": 0}, "mean_difference": -3.6, "mean_absolute_difference_as_percent_of_the_mean_size": 4.8, "mean_absolute_difference_in_changes_between_members_as_percent_of_their_mean_size": 7.3}}}, {"quantity": "the wurtzite phase's energy over the rock-salt one's, in meV per formula unit", "methods_and_checks": ["DFT in VASP at 0 K, in small ordered cells, from structures that the learned potential PET-MAD proposed. Each functional has its own relaxations, but for HSE06, which is on the r²SCAN+rVV10 structures. Of the checks against measurements that bear on such cells, r²SCAN+rVV10 passed 1 and missed none, as the members' records say. A doped cell is one arrangement in one shape of cell, either of which can decide the sign of a change."], "members": [{"member": "Be", "r²SCAN+rVV10": 121.4, "PBEsol": 101.9, "LDA": 128.9, "HSE06": 74.0}, {"member": "Zn", "r²SCAN+rVV10": 144.0, "PBEsol": 119.7, "LDA": 148.3, "HSE06": 89.9}], "agreement": {"margin": 1.5, "all methods": {"on_each_member's_sign": {"agree": 2, "disagree": 0}, "on_each_pair's_order": {"agree": 1, "disagree": 0}}, "PBEsol against r²SCAN+rVV10": {"on_each_member's_sign": {"agree": 2, "disagree": 0}, "on_each_pair's_order": {"agree": 1, "disagree": 0}, "mean_difference": -21.9, "mean_absolute_difference_as_percent_of_the_mean_size": 16.5, "mean_absolute_difference_in_changes_between_members_as_percent_of_their_mean_size": 21.2}, "LDA against r²SCAN+rVV10": {"on_each_member's_sign": {"agree": 2, "disagree": 0}, "on_each_pair's_order": {"agree": 1, "disagree": 0}, "mean_difference": 5.9, "mean_absolute_difference_as_percent_of_the_mean_size": 4.4, "mean_absolute_difference_in_changes_between_members_as_percent_of_their_mean_size": 14.2}, "HSE06 against r²SCAN+rVV10": {"on_each_member's_sign": {"agree": 2, "disagree": 0}, "on_each_pair's_order": {"agree": 1, "disagree": 0}, "mean_difference": -50.8, "mean_absolute_difference_as_percent_of_the_mean_size": 38.2, "mean_absolute_difference_in_changes_between_members_as_percent_of_their_mean_size": 29.6}}}]}